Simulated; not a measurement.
{"material": "Aea2 Si₂CN₄(100) on F-43m NbRuSb(110)", "family": "junctions of semiconductors and insulators", "design": {"substrate": "NbRuSb", "film": "Si2CN4", "fit": 1}, "method": "One abrupt interface between two stoichiometric slabs in vacuum, at 0 K, with the film strained to the substrate. Indices are on the axes of each space group's standard setting. Each crystal was relaxed beforehand in r²SCAN+rVV10 in VASP. The learned potential PET-MAD ranked its faces and endings, and with D3 chose the arrangement, and but for magnetic metals and some other magnets set the film's thinning and inner displacements and each slab's far face, which DFT holds as they are. r²SCAN+rVV10 in our DFT code (PAW, 480 eV, dipole correction) relaxed up to 6 Å on each side of the interface, and the same atoms of each slab alone, for up to three pairs of endings. The values are those of the pair with the highest work of separation less the cost of its two cuts, which is the potential's less what the bare slabs gain in DFT. Band edges are those of the unstrained bulk crystals in HSE06, plus any spin–orbit shift from r²SCAN in VASP, lined up by the atoms' potentials in each slab's middle, and followed to the interface along any field there.", "check_against_measurements": {"summary": "The valence offsets were compared with published measurements on 103 pairs, whatever face was measured, and the conduction offsets on 40, many of them derived from measured gaps. They were 0.91 and 0.93 eV off (root mean square). Half of the valence offsets were within 0.38 eV, but 19 missed by over 1 eV, and the worst by 3.9 eV. Sorted afterwards, those with a face that is said to be made neutral by a partly filled plane, or with a warning of a field, did no better than predicting no change, and those with a gap of over 6 eV were about 1.2 eV off. The work and the dipole are unchecked. About a fifth of the library was added after this comparison: most of its magnets, ordered alloys and semimetals, every crystal of over 24 atoms, and those with Pr, Nd or a noble gas.", "properties": {"valence offset": {"bar": "missed, with a mean error in a change of 0.92 eV, against a bar of 0.35 and 1.76 for predicting no change", "least_change_taken_as_resolved": "0.95 eV"}, "conduction offset": {"bar": "missed, with a mean error in a change of 0.70 eV, against a bar of 0.35 and 1.42 for predicting no change", "least_change_taken_as_resolved": "0.95 eV"}}}, "known_limit": "Our DFT code often warns that a k-mesh, which is shifted off Γ, lacks the crystal's symmetry. For 107 bulk crystals with that warning, the HSE06 gaps were within 0.1 eV of VASP's. Its effect on the slabs is untested.", "warnings": ["Nothing tests how far the two crystals would react in time, or whether this interface could be grown. Other faces, endings or oxygen contents can give very different values."], "caution": "Some of these results are doubtful; see the notes after them.", "substrate": {"formula": "NbRuSb", "space_group": "F-43m", "lattice_lengths_A": [6.15, 6.15, 6.15], "face": "(110)", "cells_in_the_ending": 1, "outer_planes_before_relaxing": "NbRuSb, NbRuSb at 2.2 Å", "on_the_relaxed_bare_face": "each element's outermost atom lies at a depth of 0.0 Å for Sb, 0.4 Å for Nb and 0.4 Å for Ru", "hse06_gap_eV": 0.99, "r2scan_rvv10_gap_without_spin_orbit_coupling_eV": 0.56, "spin_orbit_coupling_included": true, "bare_ionisation_energy_eV": 4.67, "bare_electron_affinity_eV": 3.68}, "film": {"formula": "Si2CN4", "space_group": "Aea2", "lattice_lengths_A": [5.447, 13.937, 4.835], "face": "(100)", "cells_in_the_ending": 1, "outer_planes_before_relaxing": "SiN, CN₂ at 0.7 Å, SiN at 1.3 Å, SiN at 2.8 Å", "on_the_relaxed_bare_face": "each element's outermost atom lies at a depth of 0.0 Å for N, 0.5 Å for Si and 0.6 Å for C", "note": "The lattice lengths are the unstrained crystal's, and the bare levels the strained film's.", "hse06_gap_eV": 5.77, "r2scan_rvv10_gap_without_spin_orbit_coupling_eV": 4.9, "spin_orbit_coupling_included": false, "bare_ionisation_energy_eV": 7.85, "bare_electron_affinity_eV": 2.08}, "fit": "3 cells of Si₂CN₄(100) on 4 of NbRuSb(110), with [01-1] along [1-1-2], in 107.0 Å² and 279 atoms; the film is strained by +3.9% and +1.9% in the plane and −1.8% along its normal", "values": {"valence_offset_eV": -2.42, "conduction_offset_eV": 2.35, "work_of_separation_J_per_m2": 1.51, "shortest_distance_across_A": 2.11, "interface_dipole_eV": 0.75, "alignment": "straddling (type I), with the lower conduction edge in NbRuSb and the higher valence edge in NbRuSb"}, "standard_errors": {}, "definitions": {"valence_offset_eV": "The film's valence edge less the substrate's.", "conduction_offset_eV": "The film's conduction edge less the substrate's.", "work_of_separation_J_per_m2": "The energy to part the interface into two relaxed slabs, with the film still strained.", "shortest_distance_across_A": "The shortest distance between an atom of the substrate and one of the film.", "interface_dipole_eV": "How far joining raises the film's levels against the substrate's, from where a common vacuum level puts them."}, "search": ["the learned potential PET-MAD, with D3's dispersion, relaxed 32 placings, and has a work of separation of 1.60 J/m² for this one", "NbRuSb ends, before relaxing and in one cell of its face, in NbRuSb, NbRuSb at 2.2 Å", "Si₂CN₄ ends, before relaxing and in one cell of its face, in SiN, CN₂ at 0.7 Å, SiN at 1.3 Å, SiN at 2.8 Å"], "other_endings": [], "bonding": "shortest distance across 2.11 Å (N–Nb, the film's atom first); contacts within 1.17 times their covalent radii and 0.7 Å of both atoms' shortest: N–Nb 3.7 per nm² at 2.11–2.42 Å, N–Sb 0.9 per nm² at 2.11 Å, N–Ru 1.9 per nm² at 2.18–2.42 Å, Si–Ru 1.9 per nm² at 2.39–2.72 Å, Si–Sb 0.9 per nm² at 2.54 Å, Si–Nb 0.9 per nm² at 2.56 Å", "structure": {"cell_A": [[4.349, 6.15, 0.0], [-13.046, 6.15, 0.0], [0.0, 0.0, 56.0]], "symbols": "Nb Ru Sb Nb Ru Sb Nb Ru Sb Nb Ru Sb Nb Ru Sb Nb Ru Sb Nb Ru Sb Nb Ru Sb Nb Ru Sb Nb Ru Sb Nb Ru Sb Nb Ru Sb Nb Ru Sb Nb Ru Sb Nb Ru Sb Nb Ru Sb Nb Ru Sb Nb Ru Sb Nb Ru Sb Nb Ru Sb Nb Ru Sb Nb Ru Sb Nb Ru Sb Nb Ru Sb Nb Ru Sb Nb Ru Sb Nb Ru Sb Nb Ru Sb Nb Ru Sb Nb Ru Sb Nb Ru Sb Nb Ru Sb Nb Ru Sb Nb Ru Sb Nb Ru Sb Nb Ru Sb Nb Ru Sb Nb Ru Sb Nb Ru Sb Nb Ru Sb Nb Ru Sb Nb Ru Sb Nb Ru Sb Nb Ru Sb N Si N C N Si N N Si N C N Si N N Si N C N Si N N Si N C N Si N N Si N C N Si N N Si N C N Si N N Si N C N Si N N Si N C N Si N N Si N C N Si N N Si N C N Si N N Si N C N Si N N Si N C N Si N N Si N C N Si N N Si N C N Si N N Si N C N Si N N Si N C N Si N N Si N C N Si N N Si N C N Si N N Si N C N Si N N Si N C N Si N N Si N C N Si N", "substrate_atoms": 132, "positions_from_the_learned_potential_A": [[-4.35, 6.2, 7.76], [-6.52, 7.69, 7.78], [-8.7, 9.34, 7.47], [-6.52, 9.21, 9.73], [-8.7, 4.67, 9.79], [-6.52, 6.14, 9.86], [-8.7, 6.16, 11.99], [-6.52, 7.69, 11.99], [-4.35, 9.23, 11.95], [-6.52, 9.22, 14.14], [-8.7, 10.76, 14.14], [-6.52, 6.15, 14.14], [-8.7, 6.15, 16.31], [-6.52, 7.69, 16.31], [-8.7, 9.22, 16.31], [-6.52, 9.22, 18.49], [-8.7, 10.76, 18.49], [-6.52, 6.15, 18.49], [-8.7, 6.15, 20.66], [-6.52, 7.69, 20.66], [-8.7, 9.22, 20.66], [-6.52, 9.22, 22.84], [-8.7, 10.76, 22.84], [-6.52, 6.15, 22.84], [-8.71, 6.14, 24.99], [-6.53, 7.71, 24.98], [-8.72, 9.23, 25.02], [-6.51, 9.24, 27.11], [-8.69, 10.79, 27.19], [-6.56, 6.13, 27.1], [-8.64, 6.04, 29.44], [-6.57, 7.64, 29.24], [-8.71, 9.13, 29.23], [-0.0, 6.2, 7.76], [-2.17, 7.69, 7.78], [-4.35, 9.34, 7.47], [-2.17, 9.21, 9.73], [-4.35, 4.67, 9.79], [-2.17, 6.14, 9.86], [-4.35, 6.16, 11.99], [-2.18, 7.69, 11.99], [-4.35, 3.08, 11.95], [-2.17, 9.22, 14.14], [-8.7, 4.61, 14.14], [-2.17, 6.15, 14.14], [-4.35, 6.15, 16.31], [-2.17, 7.69, 16.31], [-4.35, 9.22, 16.31], [-2.17, 9.22, 18.49], [-8.7, 4.61, 18.49], [-2.17, 6.15, 18.49], [-4.35, 6.15, 20.66], [-2.17, 7.69, 20.66], [-4.35, 9.22, 20.66], [-6.52, 3.07, 22.84], [-8.7, 4.61, 22.84], [-2.17, 6.15, 22.84], [-4.35, 6.14, 25.0], [-2.17, 7.66, 25.02], [-4.34, 9.21, 24.98], [-2.18, 9.17, 27.16], [-8.71, 4.61, 27.14], [-2.18, 6.09, 27.21], [-4.58, 6.19, 29.39], [-2.12, 7.6, 29.25], [-4.33, 9.1, 29.2], [-8.7, 6.2, 7.76], [-10.87, 7.69, 7.78], [-0.0, 3.19, 7.47], [-10.87, 9.21, 9.73], [-8.7, 10.82, 9.79], [-10.87, 6.14, 9.86], [0.0, 0.01, 11.99], [-10.87, 7.69, 11.99], [-8.7, 9.23, 11.95], [-10.87, 9.22, 14.14], [0.0, 4.61, 14.14], [-10.87, 6.15, 14.14], [0.0, 0.0, 16.31], [-10.87, 7.69, 16.31], [0.0, 3.07, 16.31], [2.17, 3.07, 18.49], [0.0, 4.61, 18.49], [-10.87, 6.15, 18.49], [0.0, 0.0, 20.66], [-10.87, 7.69, 20.66], [-0.0, 3.07, 20.66], [2.17, 3.07, 22.84], [0.0, 4.61, 22.84], [-10.87, 6.15, 22.84], [-13.04, 6.15, 25.01], [-10.88, 7.68, 25.02], [0.01, 3.08, 24.99], [2.13, 3.07, 27.22], [0.03, 4.61, 27.17], [-10.82, 6.18, 27.21], [0.01, 0.16, 29.21], [-10.84, 7.63, 29.41], [0.02, 3.25, 29.47], [-0.0, 0.06, 7.76], [-2.17, 1.54, 7.78], [-4.35, 3.19, 7.47], [-2.17, 3.06, 9.73], [0.0, 4.67, 9.79], [2.17, 6.14, 9.86], [0.0, 6.16, 11.99], [-2.18, 1.54, 11.99], [-0.0, 3.08, 11.95], [-2.17, 3.07, 14.14], [-4.35, 4.61, 14.14], [2.17, 6.15, 14.14], [0.0, 6.15, 16.31], [-2.17, 1.54, 16.31], [-4.35, 3.07, 16.31], [-2.17, 3.07, 18.49], [-4.35, 4.61, 18.49], [2.17, 6.15, 18.49], [0.0, 6.15, 20.66], [-2.17, 1.54, 20.66], [-4.35, 3.07, 20.66], [-2.17, 3.07, 22.84], [-4.35, 4.61, 22.84], [2.17, 6.15, 22.84], [-0.0, 6.15, 25.0], [-2.16, 1.54, 24.99], [-4.34, 3.06, 25.0], [-2.1, 3.09, 27.14], [-4.39, 4.63, 27.16], [2.14, 6.14, 27.14], [0.04, 6.21, 29.51], [-2.04, 1.51, 29.23], [-4.28, 3.01, 29.18], [-5.0, 2.69, 48.53], [-0.15, 7.4, 47.98], [-1.09, 6.02, 47.98], [-2.17, 5.45, 47.92], [-3.19, 4.83, 47.84], [-4.62, 3.92, 47.47], [1.37, 7.18, 47.21], [-4.31, 3.16, 45.88], [-3.0, 2.0, 45.73], [-1.52, 2.81, 45.46], [-3.47, 7.63, 45.24], [-2.49, 8.31, 45.03], [-5.57, 3.27, 44.68], [1.03, 6.93, 44.52], [-4.77, 2.84, 43.2], [0.24, 7.38, 43.02], [-1.07, 6.34, 42.67], [-1.99, 5.57, 42.52], [-2.88, 4.76, 42.37], [-4.41, 4.06, 42.02], [1.53, 7.28, 41.85], [-4.26, 3.18, 40.53], [-2.96, 2.01, 40.35], [-1.44, 2.72, 40.0], [-3.45, 7.63, 39.85], [-2.52, 8.4, 39.7], [-5.55, 3.28, 39.35], [1.03, 6.94, 39.16], [-4.77, 2.84, 37.86], [0.24, 7.38, 37.68], [-1.07, 6.34, 37.32], [-1.99, 5.57, 37.17], [-2.88, 4.76, 37.02], [-4.41, 4.06, 36.67], [1.53, 7.28, 36.5], [-4.29, 3.17, 35.17], [-2.98, 2.0, 35.02], [-1.52, 2.8, 34.62], [-3.46, 7.64, 34.45], [-2.49, 8.33, 34.24], [-5.56, 3.28, 33.98], [1.02, 6.89, 33.83], [-4.72, 2.79, 32.51], [0.33, 7.36, 32.33], [-0.89, 6.26, 31.65], [-1.84, 5.5, 31.88], [-2.74, 4.73, 32.05], [-4.25, 4.09, 31.48], [1.47, 7.0, 31.1], [-7.9, 6.79, 48.53], [-7.4, 5.35, 47.98], [-8.33, 3.97, 47.98], [-5.07, 9.55, 47.92], [-6.09, 8.93, 47.84], [-7.52, 8.02, 47.47], [-5.88, 5.13, 47.21], [-7.21, 7.26, 45.88], [-5.9, 6.1, 45.73], [-4.42, 6.91, 45.46], [-10.72, 5.58, 45.24], [-9.74, 6.26, 45.03], [-8.47, 7.37, 44.68], [-6.22, 4.88, 44.52], [-7.67, 6.94, 43.2], [-7.0, 5.33, 43.02], [-8.32, 4.29, 42.67], [-4.89, 9.67, 42.52], [-5.78, 8.86, 42.37], [-7.31, 8.16, 42.02], [-5.71, 5.23, 41.85], [-7.16, 7.28, 40.53], [-5.86, 6.11, 40.35], [-4.33, 6.82, 40.0], [-10.69, 5.58, 39.85], [-9.77, 6.35, 39.7], [-8.45, 7.38, 39.35], [-6.22, 4.89, 39.16], [-7.67, 6.94, 37.86], [-7.0, 5.33, 37.68], [-8.32, 4.29, 37.32], [-4.89, 9.67, 37.17], [-5.78, 8.86, 37.02], [-7.31, 8.16, 36.67], [-5.71, 5.23, 36.5], [-7.17, 7.25, 35.21], [-5.87, 6.11, 35.02], [-4.4, 6.9, 34.63], [-10.62, 5.6, 34.4], [-9.62, 6.24, 34.11], [-8.36, 7.41, 33.96], [-6.21, 4.91, 33.77], [-7.3, 7.22, 32.56], [-6.69, 5.63, 32.25], [-8.2, 4.97, 31.5], [-4.77, 10.35, 31.86], [-5.66, 9.6, 32.15], [-6.96, 8.53, 31.45], [-5.32, 5.4, 31.23], [2.25, 4.74, 48.53], [-10.3, 9.45, 47.98], [-11.23, 8.07, 47.98], [0.72, 1.35, 47.92], [-0.29, 0.73, 47.84], [2.63, 5.97, 47.47], [-8.78, 9.23, 47.21], [2.93, 5.21, 45.88], [-8.8, 10.2, 45.73], [-7.32, 11.01, 45.46], [-0.57, 3.53, 45.24], [0.41, 4.21, 45.03], [1.68, 5.32, 44.68], [-9.12, 8.98, 44.52], [2.48, 4.89, 43.2], [-9.9, 9.43, 43.02], [-11.22, 8.39, 42.67], [0.91, 1.47, 42.52], [0.02, 0.66, 42.37], [2.84, 6.11, 42.02], [-8.61, 9.33, 41.85], [2.99, 5.23, 40.53], [-8.76, 10.21, 40.35], [-7.23, 10.92, 40.0], [-0.55, 3.53, 39.85], [0.38, 4.3, 39.7], [1.7, 5.33, 39.35], [-9.12, 8.99, 39.16], [2.48, 4.89, 37.86], [-9.9, 9.43, 37.68], [-11.22, 8.39, 37.32], [0.91, 1.47, 37.17], [0.02, 0.66, 37.02], [2.84, 6.11, 36.67], [-8.61, 9.33, 36.5], [2.99, 5.23, 35.17], [-8.72, 10.25, 35.03], [-7.24, 11.07, 34.66], [-0.55, 3.5, 34.45], [0.45, 4.16, 34.25], [1.72, 5.27, 33.98], [-9.08, 8.99, 33.85], [2.53, 4.84, 32.49], [-9.74, 9.45, 32.32], [-10.88, 8.17, 31.69], [1.05, 1.5, 31.96], [-0.02, 0.98, 32.19], [2.99, 6.13, 31.38], [-8.38, 9.56, 31.29]], "relaxed_positions_A": [[-4.35, 6.2, 7.76], [-6.52, 7.69, 7.78], [-8.7, 9.34, 7.47], [-6.52, 9.21, 9.73], [-8.7, 4.67, 9.79], [-6.52, 6.14, 9.86], [-8.7, 6.16, 11.99], [-6.52, 7.69, 11.99], [-4.35, 9.23, 11.95], [-6.52, 9.22, 14.14], [-8.7, 10.76, 14.14], [-6.52, 6.15, 14.14], [-8.7, 6.15, 16.31], [-6.52, 7.69, 16.31], [-8.7, 9.22, 16.31], [-6.52, 9.22, 18.49], [-8.7, 10.76, 18.49], [-6.52, 6.15, 18.49], [-8.7, 6.15, 20.66], [-6.52, 7.69, 20.66], [-8.7, 9.22, 20.66], [-6.52, 9.22, 22.84], [-8.7, 10.76, 22.84], [-6.52, 6.15, 22.84], [-8.71, 6.15, 25.0], [-6.54, 7.71, 24.99], [-8.72, 9.24, 25.02], [-6.55, 9.26, 27.16], [-8.69, 10.8, 27.19], [-6.56, 6.09, 27.08], [-8.68, 6.14, 29.45], [-6.6, 7.61, 29.22], [-8.71, 9.21, 29.25], [0.0, 6.2, 7.76], [-2.17, 7.69, 7.78], [-4.35, 9.34, 7.47], [-2.17, 9.21, 9.73], [-4.35, 4.67, 9.79], [-2.17, 6.14, 9.86], [-4.35, 6.16, 11.99], [-2.18, 7.69, 11.99], [-4.35, 3.08, 11.95], [-2.17, 9.22, 14.14], [-8.7, 4.61, 14.14], [-2.17, 6.15, 14.14], [-4.35, 6.15, 16.31], [-2.17, 7.69, 16.31], [-4.35, 9.22, 16.31], [-2.17, 9.22, 18.49], [-8.7, 4.61, 18.49], [-2.17, 6.15, 18.49], [-4.35, 6.15, 20.66], [-2.17, 7.69, 20.66], [-4.35, 9.22, 20.66], [-6.52, 3.07, 22.84], [-8.7, 4.61, 22.84], [-2.17, 6.15, 22.84], [-4.34, 6.15, 25.01], [-2.17, 7.68, 25.02], [-4.34, 9.23, 25.01], [-2.15, 9.15, 27.22], [-8.71, 4.59, 27.24], [-2.18, 6.08, 27.2], [-4.62, 6.13, 29.43], [-2.1, 7.58, 29.28], [-4.31, 8.96, 29.16], [-8.7, 6.2, 7.76], [-10.87, 7.69, 7.78], [-0.0, 3.19, 7.47], [-10.87, 9.21, 9.73], [-8.7, 10.82, 9.79], [-10.87, 6.14, 9.86], [0.0, 0.01, 11.99], [-10.87, 7.69, 11.99], [-8.7, 9.23, 11.95], [-10.87, 9.22, 14.14], [0.0, 4.61, 14.14], [-10.87, 6.15, 14.14], [0.0, 0.0, 16.31], [-10.87, 7.69, 16.31], [0.0, 3.07, 16.31], [2.17, 3.07, 18.49], [0.0, 4.61, 18.49], [-10.87, 6.15, 18.49], [0.0, 0.0, 20.66], [-10.87, 7.69, 20.66], [0.0, 3.07, 20.66], [2.17, 3.07, 22.84], [0.0, 4.61, 22.84], [-10.87, 6.15, 22.84], [-13.04, 6.16, 25.01], [-10.87, 7.68, 25.02], [0.02, 3.08, 25.0], [2.13, 3.07, 27.25], [0.02, 4.61, 27.16], [-10.82, 6.17, 27.21], [-0.0, 0.19, 29.22], [-10.78, 7.64, 29.39], [0.0, 3.25, 29.46], [0.0, 0.06, 7.76], [-2.17, 1.54, 7.78], [-4.35, 3.19, 7.47], [-2.17, 3.06, 9.73], [0.0, 4.67, 9.79], [2.17, 6.14, 9.86], [0.0, 6.16, 11.99], [-2.18, 1.54, 11.99], [0.0, 3.08, 11.95], [-2.17, 3.07, 14.14], [-4.35, 4.61, 14.14], [2.17, 6.15, 14.14], [0.0, 6.15, 16.31], [-2.17, 1.54, 16.31], [-4.35, 3.07, 16.31], [-2.17, 3.07, 18.49], [-4.35, 4.61, 18.49], [2.17, 6.15, 18.49], [0.0, 6.15, 20.66], [-2.17, 1.54, 20.66], [-4.35, 3.07, 20.66], [-2.17, 3.07, 22.84], [-4.35, 4.61, 22.84], [2.17, 6.15, 22.84], [-0.01, 6.15, 25.01], [-2.16, 1.55, 24.99], [-4.34, 3.07, 25.01], [-2.1, 3.07, 27.17], [-4.4, 4.61, 27.18], [2.15, 6.14, 27.12], [0.08, 6.17, 29.49], [-2.07, 1.47, 29.23], [-4.25, 3.0, 29.2], [-5.0, 2.66, 48.55], [-0.16, 7.37, 48.01], [-1.09, 5.99, 48.0], [-2.18, 5.43, 47.94], [-3.2, 4.81, 47.86], [-4.63, 3.89, 47.49], [1.36, 7.16, 47.23], [-4.32, 3.14, 45.9], [-3.01, 1.98, 45.75], [-1.53, 2.78, 45.48], [-3.48, 7.6, 45.26], [-2.5, 8.28, 45.06], [-5.58, 3.24, 44.71], [1.02, 6.91, 44.54], [-4.77, 2.81, 43.23], [0.24, 7.36, 43.05], [-1.08, 6.32, 42.69], [-1.99, 5.54, 42.54], [-2.89, 4.73, 42.39], [-4.42, 4.04, 42.04], [1.53, 7.25, 41.87], [-4.27, 3.15, 40.55], [-2.97, 1.99, 40.37], [-1.44, 2.69, 40.02], [-3.45, 7.61, 39.87], [-2.53, 8.37, 39.72], [-5.56, 3.26, 39.37], [1.02, 6.91, 39.18], [-4.77, 2.81, 37.88], [0.24, 7.36, 37.7], [-1.08, 6.32, 37.34], [-1.99, 5.54, 37.19], [-2.89, 4.73, 37.04], [-4.42, 4.04, 36.7], [1.53, 7.25, 36.52], [-4.3, 3.14, 35.2], [-2.99, 1.97, 35.02], [-1.52, 2.76, 34.66], [-3.46, 7.6, 34.48], [-2.49, 8.29, 34.29], [-5.57, 3.25, 33.99], [1.0, 6.86, 33.85], [-4.73, 2.77, 32.54], [0.31, 7.33, 32.34], [-0.98, 6.31, 31.66], [-1.86, 5.48, 31.91], [-2.69, 4.64, 32.09], [-4.23, 4.06, 31.5], [1.46, 6.97, 31.14], [-7.9, 6.76, 48.55], [-7.4, 5.32, 48.01], [-8.34, 3.94, 48.0], [-5.08, 9.53, 47.94], [-6.1, 8.91, 47.86], [-7.53, 7.99, 47.49], [-5.88, 5.11, 47.23], [-7.22, 7.24, 45.9], [-5.91, 6.08, 45.75], [-4.43, 6.88, 45.48], [-10.73, 5.55, 45.26], [-9.75, 6.23, 45.06], [-8.47, 7.34, 44.71], [-6.23, 4.86, 44.54], [-7.67, 6.91, 43.23], [-7.01, 5.31, 43.05], [-8.33, 4.27, 42.69], [-4.89, 9.64, 42.54], [-5.79, 8.83, 42.39], [-7.32, 8.14, 42.04], [-5.72, 5.2, 41.87], [-7.17, 7.25, 40.55], [-5.87, 6.09, 40.37], [-4.34, 6.79, 40.02], [-10.7, 5.56, 39.87], [-9.78, 6.32, 39.72], [-8.46, 7.36, 39.37], [-6.22, 4.86, 39.18], [-7.67, 6.91, 37.88], [-7.01, 5.31, 37.7], [-8.33, 4.27, 37.34], [-4.89, 9.64, 37.19], [-5.79, 8.83, 37.04], [-7.32, 8.14, 36.7], [-5.72, 5.2, 36.52], [-7.18, 7.22, 35.24], [-5.89, 6.08, 35.02], [-4.41, 6.87, 34.66], [-10.62, 5.57, 34.43], [-9.62, 6.2, 34.14], [-8.36, 7.39, 33.98], [-6.23, 4.87, 33.79], [-7.3, 7.18, 32.61], [-6.71, 5.59, 32.24], [-8.21, 4.95, 31.45], [-4.78, 10.32, 31.81], [-5.69, 9.58, 32.07], [-6.99, 8.45, 31.42], [-5.31, 5.37, 31.27], [2.24, 4.71, 48.55], [-10.3, 9.42, 48.01], [-11.24, 8.04, 48.0], [0.72, 1.33, 47.94], [-0.3, 0.71, 47.86], [2.62, 5.94, 47.49], [-8.78, 9.21, 47.23], [2.93, 5.19, 45.9], [-8.81, 10.18, 45.75], [-7.33, 10.98, 45.48], [-0.58, 3.5, 45.26], [0.4, 4.18, 45.06], [1.67, 5.29, 44.71], [-9.13, 8.96, 44.54], [2.47, 4.86, 43.23], [-9.91, 9.41, 43.05], [-11.22, 8.37, 42.69], [0.9, 1.44, 42.54], [0.01, 0.64, 42.39], [2.83, 6.09, 42.04], [-8.62, 9.3, 41.87], [2.98, 5.2, 40.55], [-8.77, 10.19, 40.37], [-7.24, 10.89, 40.02], [-0.55, 3.51, 39.87], [0.37, 4.27, 39.72], [1.69, 5.31, 39.37], [-9.12, 8.96, 39.18], [2.47, 4.86, 37.88], [-9.91, 9.41, 37.7], [-11.22, 8.37, 37.34], [0.9, 1.44, 37.19], [0.01, 0.64, 37.04], [2.83, 6.09, 36.7], [-8.62, 9.3, 36.52], [2.98, 5.2, 35.2], [-8.73, 10.22, 35.04], [-7.24, 11.04, 34.7], [-0.55, 3.46, 34.48], [0.45, 4.13, 34.3], [1.72, 5.25, 33.99], [-9.08, 8.97, 33.88], [2.54, 4.82, 32.51], [-9.76, 9.41, 32.34], [-10.88, 8.15, 31.76], [1.05, 1.47, 31.97], [-0.02, 0.93, 32.16], [2.97, 6.1, 31.37], [-8.4, 9.48, 31.32]], "largest_force_eV_per_A": 0.076}, "notes_on_the_results": {"warnings": ["Alone, the slab of NbRuSb has states deep in its gap, as a face that isn't fully reconstructed does. Its bare levels, the dipole and the work may therefore be far from a real surface's, and so may the line-up where the crystals hardly bond.", "The joined cell has next to no gap in r²SCAN, so the offsets depend on how the states there are filled."]}, "run_times": ["structure search with the learned potential PET-MAD and D3 (279 atoms): 698 s on 16 vCPUs (Intel Xeon).", "r²SCAN+rVV10 potentials and edges of a bulk crystal in our DFT code, 2 runs (3 to 14 atoms): 5 to 7 s each on 16 vCPUs (AMD EPYC, Intel Xeon).", "HSE06 band edges of a bulk crystal in our DFT code, 2 runs (3 to 14 atoms): 9 to 16 s each on 16 vCPUs (AMD EPYC).", "r²SCAN+rVV10 relaxation of a slab in our DFT code, 3 runs (132 to 279 atoms): 73 to 1,474 s each on 16 vCPUs (AMD EPYC, Intel Xeon).", "r²SCAN+rVV10 single point of a slab in our DFT code (279 atoms): 260 s on 60 vCPUs (AMD EPYC).", "r²SCAN+rVV10 single point of a slab in our DFT code, 2 runs (132 to 147 atoms): 57 to 172 s each on 16 vCPUs (AMD EPYC)."]}